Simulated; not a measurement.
{"property": "wetting of a surface by a metal: the energies of its first pseudomorphic layers", "metal": "Cu", "substrate": "bare θ-TaN(0001), ending in Ta", "series": ["Whole layers on bare θ-TaN(0001), ending in Ta, by the metal", "Whole layers of Cu, by the substrate"], "slab": "The slab was cut from the bulk crystal, with 7 atomic layers, and Ta outermost on both sides. The lowest 3 are held at the bulk's places. Its cell has 7 atoms. θ-TaN has the structure of WC, and isn't the usual hexagonal phase, ε. Barrier films are mostly cubic or amorphous.", "method": "Plane-wave PAW DFT, with a dipole correction, a 16×16 k-mesh and 0.15 eV of Gaussian smearing, from which the energies are extrapolated to none. r²SCAN+rVV10 (cutoff 510 eV) chose the structures. PBEsol (510 eV), rev-vdW-DF2 (510 eV) and RPBE (510 eV) relaxed those again wherever they give a value, with no wider search. All are on r²SCAN+rVV10's lattice. In the DFT code each final energy had a search for lower electronic states with collinear spins, which doesn't try every magnetic order. There is no spin–orbit, zero-point or thermal term, and no vibrations were calculated. The free atom is in each method's lowest state, which needn't be the real atom's.", "search": "Each layer has one atom in the face's smallest cell. It was relaxed from several symmetric places on each of the lowest stacks so far. Each method then relaxed the best again from a shifted start with no symmetry, while the other places may be saddles. The face's smallest cell allows nothing with a longer period, such as a slightly denser or looser layer, a dislocation, a ripple, or an alloy or antiferromagnetic order within a layer, any of which could lie lower. The clean face is unreconstructed too, which favours wetting where the real one reconstructs.", "definitions": "A layer's energy is the best stack's with it less the best without it, for each atom, over the unstrained bulk metal. If the first is negative, a whole layer is lower than large islands on this bare surface, so the metal wets it in equilibrium. If it's positive, this pseudomorphic layer alone doesn't wet.", "known_errors": "This method missed our own mark against measurements. In r²SCAN+rVV10 the first layer's sign gave the observed growth in 29 of 35 pairs, and wrongly said 'wets' in 1 and 'does not wet' in 5, while guessing that metals alone are wetted gets 29. Most of the latter misses are cobalt's. Real growth needn't be in equilibrium, and no nitride or carbide was among those pairs. On twelve of their own faces, metals' layers, which should be zero, were within 0.04 eV of it (about 1% of their cohesive energies). The smallest cell can hold a layer that isn't stable. ", "doubts": ["Some of these results are doubtful; see the notes after them."], "layers'_energies_over_the_bulk_metal_eV": {"layer 1": {"r²SCAN+rVV10": -0.28, "PBEsol": -0.31, "rev-vdW-DF2": -0.38, "RPBE": -0.41}, "layer 2": {"r²SCAN+rVV10": 0.12, "PBEsol": 0.14, "rev-vdW-DF2": 0.07, "RPBE": 0.02}, "layer 3": {"r²SCAN+rVV10": 0.37, "PBEsol": 0.35, "rev-vdW-DF2": 0.27, "RPBE": 0.21}}, "agreement_on_the_sign": {"layer 1": "all 4 methods agree", "layer 2": "too close to tell, as a value is within 0.04 eV of zero", "layer 3": "all 4 methods agree"}, "first_layer's_change_of_the_surface_energy_J_per_m2": {"r²SCAN+rVV10": -0.61, "PBEsol": -0.67, "rev-vdW-DF2": -0.82, "RPBE": -0.89}, "first_layer's_binding_against_free_atoms_eV": {"r²SCAN+rVV10": 4.42, "PBEsol": 4.39, "rev-vdW-DF2": 3.98, "RPBE": 3.45}, "free_atom's_unpaired_electrons": {"r²SCAN+rVV10": 1.0, "PBEsol": 1.0, "rev-vdW-DF2": 1.0, "RPBE": 1.0}, "bulk_metal_cohesive_energy_eV": {"r²SCAN+rVV10": 4.14, "PBEsol": 4.08, "rev-vdW-DF2": 3.6, "RPBE": 3.04}, "in_r²SCAN+rVV10": {"surface_cell_ang": [[2.537, -1.465], [0.0, 2.93]], "bulk_metal": "fcc, with a = 3.561 Å", "principal_strains_of_the_layers_percent": {"against its own fcc (111)": [16.4, 16.4]}, "clean_slab": {"work_function_eV": 5.23}, "with 1 layer": {"neighbours_beneath_from_the_first_layer_up": ["3 Ta at 2.65 Å, and straight above N at a depth of 3.52 Å"], "top_layer's_other_places_over_this_one_eV": {"3 Ta at 2.68 Å": 0.16, "1 Ta at 2.48 Å, and straight above Ta at a depth of 2.48 Å": 0.88}, "bader_charges_from_the_first_layer_up_e": [-0.35], "Hirshfeld_moments_from_the_first_layer_up_muB": [0.03], "top_layer's_d_band_centre_within_-10_to_8_eV_of_the_Fermi_level_eV": -2.81, "work_function_eV": 4.3, "atoms_ang": ["Ta 0.000 0.000 2.000", "N 0.846 1.465 3.440", "Ta 0.000 0.000 4.880", "N 0.846 1.465 6.322", "Ta 0.000 0.000 7.767", "N 0.846 1.465 9.179", "Ta 0.000 0.000 10.657", "Cu 0.846 -1.465 12.699"]}, "with 2 layers": {"neighbours_beneath_from_the_first_layer_up": ["3 Ta at 2.69 Å, and straight above N at a depth of 3.55 Å", "3 Cu at 2.44 Å"], "bader_charges_from_the_first_layer_up_e": [-0.31, -0.04], "Hirshfeld_moments_from_the_first_layer_up_muB": [0.0, 0.0], "top_layer's_d_band_centre_within_-10_to_8_eV_of_the_Fermi_level_eV": -2.19, "work_function_eV": 4.23, "atoms_ang": ["Ta 0.000 0.000 2.000", "N 0.846 1.465 3.440", "Ta 0.000 0.000 4.880", "N 0.846 1.465 6.324", "Ta 0.000 0.000 7.767", "N 0.846 1.465 9.186", "Ta 0.000 0.000 10.647", "Cu 0.846 -1.465 12.738", "Cu 1.692 -2.930 14.494"]}, "with 3 layers": {"neighbours_beneath_from_the_first_layer_up": ["3 Ta at 2.69 Å, and straight above N at a depth of 3.56 Å", "3 Cu at 2.50 Å", "3 Cu at 2.43 Å, and straight above Ta at a depth of 5.68 Å"], "bader_charges_from_the_first_layer_up_e": [-0.32, 0.0, -0.02], "Hirshfeld_moments_from_the_first_layer_up_muB": [0.0, 0.0, 0.0], "top_layer's_d_band_centre_within_-10_to_8_eV_of_the_Fermi_level_eV": -2.06, "work_function_eV": 4.6, "atoms_ang": ["Ta 0.000 0.000 2.000", "N 0.846 1.465 3.440", "Ta 0.000 0.000 4.880", "N 0.846 1.465 6.322", "Ta 0.000 0.000 7.767", "N 0.846 1.465 9.179", "Ta 0.000 0.000 10.648", "Cu 0.845 -1.465 12.738", "Cu 1.691 -2.930 14.579", "Cu 2.537 -4.395 16.329"]}}, "notes_on_the_results": {"doubts": ["The clean slab is magnetic in r²SCAN+rVV10, which may be an artefact, and the energies there include whatever of that magnetism the metal quenches."]}, "run_times": ["r²SCAN+rVV10 relaxation of a clean slab (7 atoms): 147 s on 16 vCPUs (AMD EPYC).", "r²SCAN+rVV10 relaxation of whole layers, with the search for lower states, in the DFT code, 28 runs (8 to 10 atoms): 119 to 1,392 s each on 8 vCPUs (AMD EPYC, Intel Xeon).", "r²SCAN+rVV10 relaxation of whole layers from a shifted start, with no symmetry, in the DFT code, 3 runs (8 to 10 atoms): 155 to 202 s each on 8 vCPUs (AMD EPYC).", "PBEsol relaxation of a clean slab (7 atoms): 6 s on 16 vCPUs (AMD EPYC).", "PBEsol relaxation of whole layers, with the search for lower states, in the DFT code, 3 runs (8 to 10 atoms): 42 to 89 s each on 8 vCPUs (AMD EPYC).", "PBEsol relaxation of whole layers from a shifted start, with no symmetry, in the DFT code, 3 runs (8 to 10 atoms): 30 to 36 s each on 8 vCPUs (AMD EPYC).", "rev-vdW-DF2 relaxation of a clean slab (7 atoms): 6 s on 16 vCPUs (AMD EPYC).", "rev-vdW-DF2 relaxation of whole layers, with the search for lower states, in the DFT code, 3 runs (8 to 10 atoms): 50 to 98 s each on 8 vCPUs (AMD EPYC).", "rev-vdW-DF2 relaxation of whole layers from a shifted start, with no symmetry, in the DFT code, 3 runs (8 to 10 atoms): 26 to 44 s each on 8 vCPUs (AMD EPYC).", "RPBE relaxation of a clean slab (7 atoms): 6 s on 16 vCPUs (AMD EPYC).", "RPBE relaxation of whole layers, with the search for lower states, in the DFT code, 3 runs (8 to 10 atoms): 42 to 123 s each on 8 vCPUs (AMD EPYC).", "RPBE relaxation of whole layers from a shifted start, with no symmetry, in the DFT code, 3 runs (8 to 10 atoms): 28 to 36 s each on 8 vCPUs (AMD EPYC).", "r²SCAN+rVV10 single point of a clean slab, with the search for lower states, in the DFT code (7 atoms): 146 s on 16 vCPUs (AMD EPYC).", "r²SCAN+rVV10 states of a free atom in the DFT code (1 atoms): 30 s on 8 vCPUs (AMD EPYC).", "r²SCAN+rVV10 relaxation of a bulk metal in the DFT code (1 atoms): 10 s on 8 vCPUs (AMD EPYC).", "PBEsol single point of a clean slab, with the search for lower states, in the DFT code (7 atoms): 39 s on 16 vCPUs (AMD EPYC).", "PBEsol states of a free atom in the DFT code (1 atoms): 11 s on 8 vCPUs (AMD EPYC).", "PBEsol relaxation of a bulk metal in the DFT code (1 atoms): 8 s on 8 vCPUs (AMD EPYC).", "rev-vdW-DF2 single point of a clean slab, with the search for lower states, in the DFT code (7 atoms): 39 s on 16 vCPUs (AMD EPYC).", "rev-vdW-DF2 states of a free atom in the DFT code (1 atoms): 20 s on 8 vCPUs (AMD EPYC).", "rev-vdW-DF2 relaxation of a bulk metal in the DFT code (1 atoms): 8 s on 8 vCPUs (AMD EPYC).", "RPBE single point of a clean slab, with the search for lower states, in the DFT code (7 atoms): 40 s on 16 vCPUs (AMD EPYC).", "RPBE states of a free atom in the DFT code (1 atoms): 12 s on 8 vCPUs (AMD EPYC).", "RPBE relaxation of a bulk metal in the DFT code (1 atoms): 8 s on 8 vCPUs (AMD EPYC)."]}